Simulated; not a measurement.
{"material": "C2/m NbAs₂(001) on C222₁ Y₃TaO₇(110)", "family": "metals on semiconductors and insulators", "design": {"substrate": "Y3TaO7", "film": "NbAs2", "fit": 1}, "method": "One abrupt interface between two stoichiometric slabs in vacuum, at 0 K, with the film strained to the substrate. Indices are on the axes of each space group's standard setting. Each crystal was relaxed beforehand in r²SCAN+rVV10 in VASP. The learned potential PET-MAD ranked its faces and endings, and with D3 chose the arrangement, and but for magnetic metals and some other magnets set the film's thinning and inner displacements and each slab's far face, which DFT holds as they are. r²SCAN+rVV10 in our DFT code (PAW, 480 eV, dipole correction) relaxed up to 6 Å on each side of the interface, and the same atoms of each slab alone, for up to three pairs of endings. The values are those of the pair with the highest work of separation less the cost of its two cuts, which is the potential's less what the bare slabs gain in DFT. Band edges are those of the unstrained bulk crystals in HSE06, plus any spin–orbit shift from r²SCAN in VASP, lined up by the atoms' potentials in each slab's middle, and followed to the interface along any field there.", "check_against_measurements": {"summary": "The barriers were compared with published measurements on 249 pairs, whatever face was measured and with a pair's two barriers related by its measured gap, and were 0.45 eV off for electrons and 0.53 for holes (root mean square), with the largest misses on wide gaps. Their differences between two substrates under one metal beat predicting none, though for electrons only narrowly without the gaps of over 5 eV, but those between two metals on one substrate didn't: they were 0.44 eV off against 0.38, though 70% of those measured at 0.2 eV or more had the right sign. The works were compared with those of 62 pairs, mostly from liquid drops on ceramics or glass and then raised by 28% (the median by which the solid metals' calculated surface energies exceed their liquids' measured surface tensions), and were 0.76 J/m² too high on average, most of all on nitrides, SiC and diamond, and their differences were worse than predicting none (1.04 against 0.54 J/m²). The dipole is unchecked. Where two metals' barriers were calculated to differ by 0.65 eV or more, the measured difference was typically a third of that, so a ranking of metals is the calculation's, and may not hold in real contacts. The 25 electron barriers that were calculated at 0.6 eV or less, with 1.5 eV or more for holes, were 0.5 eV too low on average. About a fifth of the library was added after this comparison: most of its magnets, ordered alloys and semimetals, every crystal of over 24 atoms, and those with Pr, Nd or a noble gas. Eleven electron barriers with those metals, seven of them Cr's, were then 0.77 eV off, or 0.43 without Cr on BN, which was 2.2 eV too low. Three more were stopped unfinished.", "properties": {"electron barrier": {"bar": "missed, with an error in a change of substrate of 0.63 eV, against a bar of 0.40 and 1.31 for predicting no change", "least_change_taken_as_resolved": "0.65 eV"}, "hole barrier": {"bar": "missed, with an error in a change of substrate of 0.80 eV, against a bar of 0.40 and 1.71 for predicting no change", "least_change_taken_as_resolved": "0.8 eV"}}, "failed": {"a barrier's change between two metals on one substrate": "an error of 0.44 eV, against a bar of 0.40 and 0.38 for predicting no change", "work of separation": "an error in a change of 1.04 J/m², against a bar of 0.45 and 0.54 for predicting no change"}}, "known_limit": "Against measurements of liquid metals on crystals with a gap, this method's works of separation did worse than predicting no change. They are those of ideal, clean faces, and can be many times the measured ones, above all on diamond, SiC and nitrides.", "warnings": ["Nothing tests how far the two crystals would react in time, or whether this interface could be grown. Other faces, endings or oxygen contents can give very different values."], "caution": "Some of these results are doubtful; see the notes after them.", "substrate": {"formula": "Y3TaO7", "space_group": "C222_1", "lattice_lengths_A": [7.451, 10.467, 7.424], "face": "(110)", "cells_in_the_ending": 1, "outer_planes_before_relaxing": "O₃, Y₂ at 0.9 Å, Y₂ at 1.2 Å, O₃ at 1.9 Å (the cut goes through a plane of O₄, and leaves it partly filled, with O₃)", "on_the_relaxed_bare_face": "each element's outermost atom lies at a depth of 0.0 Å for O, 0.7 Å for Y and 4.0 Å for Ta", "hse06_gap_eV": 5.07, "r2scan_rvv10_gap_without_spin_orbit_coupling_eV": 4.06, "spin_orbit_coupling_included": true, "bare_ionisation_energy_eV": 7.1, "bare_electron_affinity_eV": 2.03}, "film": {"formula": "NbAs2", "space_group": "C2/m", "lattice_lengths_A": [9.362, 3.405, 7.82], "face": "(001)", "cells_in_the_ending": 1, "outer_planes_before_relaxing": "Nb, As at 0.6 Å, As at 2.1 Å, Nb at 2.7 Å", "on_the_relaxed_bare_face": "each element's outermost atom lies at a depth of 0.0 Å for As and 0.4 Å for Nb", "note": "The lattice lengths are the unstrained crystal's, and the bare levels the strained film's.", "bare_work_function_eV": 4.01}, "fit": "6 cells of NbAs₂(001) on 2 of Y₃TaO₇(110), with [1-10] along [1-1-2], in 95.4 Å² and 204 atoms; the film is strained by +1.3% and −1.5% in the plane and +0.1% along its normal", "values": {"electron_barrier_eV": 1.18, "hole_barrier_eV": 3.88, "work_of_separation_J_per_m2": 1.8, "shortest_distance_across_A": 1.93, "interface_dipole_eV": 0.8}, "standard_errors": {}, "definitions": {"electron_barrier_eV": "The substrate's conduction edge less the Fermi level.", "hole_barrier_eV": "The Fermi level less the substrate's valence edge.", "work_of_separation_J_per_m2": "The energy to part the interface into two relaxed slabs, with the film still strained.", "shortest_distance_across_A": "The shortest distance between an atom of the substrate and one of the film.", "interface_dipole_eV": "How far joining raises the film's levels against the substrate's, from where a common vacuum level puts them."}, "search": ["the learned potential PET-MAD, with D3's dispersion, relaxed 120 placings of 6 pairs of endings, and has a work of separation of 2.01 J/m² for this one", "Y₃TaO₇ ends, before relaxing and in one cell of its face, in O₃, Y₂ at 0.9 Å, Y₂ at 1.2 Å, O₃ at 1.9 Å (the cut goes through a plane of O₄, and leaves it partly filled, with O₃)", "NbAs₂ ends, before relaxing and in one cell of its face, in Nb, As at 0.6 Å, As at 2.1 Å, Nb at 2.7 Å"], "other_endings": ["in the same DFT with Y₃TaO₇ ending in O, O₃ at 1.5 Å, Y₂Ta₂ at 1.9 Å, O₃ at 2.3 Å (the cut goes through a plane of O₂, and leaves it partly filled, with O), which ranks 0.28 J/m² behind: electron barrier 1.02 eV, hole barrier 4.05 eV, dipole +0.74 eV and work of separation 1.52 J/m², with a bare ionisation energy of 7.33 eV for Y₃TaO₇ and Nb–O nearest across (its joined cell's furthest atom, of O, moved 2.08 Å; less sure, for a rearranged joined cell and a rearranged bare slab)", "in the same DFT with NbAs₂ ending in As, Nb at 1.9 Å, As at 2.5 Å, which ranks 0.82 J/m² behind: electron barrier 1.26 eV, hole barrier 3.81 eV, dipole +1.88 eV and work of separation 1.11 J/m², with a bare work function of 5.18 eV for NbAs₂ and As–O nearest across (its joined cell's furthest atom, of As, moved 1.27 Å; less sure, for a rearranged joined cell and a rearranged bare slab)"], "bonding": "shortest distance across 1.93 Å (Nb–O, the film's atom first); contacts within 1.17 times their covalent radii and 0.7 Å of both atoms' shortest: Nb–O 5.2 per nm² at 1.93–2.10 Å, As–Y 6.3 per nm² at 2.98–3.60 Å, Nb–Y 3.1 per nm² at 3.49–3.70 Å", "structure": {"cell_A": [[6.424, 7.424, 0.0], [-6.424, 7.424, 0.0], [0.0, 0.0, 44.8]], "symbols": "O O O O Ta Y Y Ta O O O O O O O Y Y Y Y O O O O O O O Ta Y Y Ta O O O O O O O Y Y Y Y O O O O O O O Ta Y Y Ta O O O O O O O Y Y Y Y O O O O O O O Ta Y Y Ta O O O O O O O Y Y Y Y O O O O O O O Ta Y Y Ta O O O O O O O Y Y Y Y O O O O O O O Ta Y Y Ta O O O O O O O Y Y Y Y O O O As As Nb As As Nb As As Nb As As Nb As As Nb As As Nb As As Nb As As Nb As As Nb As As Nb As As Nb As As Nb As As Nb As As Nb As As Nb As As Nb As As Nb As As Nb As As Nb As As Nb As As Nb As As Nb As As Nb As As Nb", "substrate_atoms": 132, "positions_from_the_learned_potential_A": [[-2.69, 10.34, 6.63], [-0.21, 14.58, 7.79], [3.83, 5.58, 7.9], [-0.15, 11.42, 7.81], [-2.07, 11.08, 8.1], [0.97, 1.96, 8.24], [1.39, 5.59, 8.24], [-2.02, 7.37, 8.43], [-3.85, 7.81, 8.07], [-1.39, 9.25, 8.77], [2.39, 3.6, 8.85], [4.41, 7.16, 10.27], [-1.88, 11.3, 10.31], [1.07, 1.75, 10.37], [1.11, 5.65, 10.43], [-1.06, 9.28, 11.09], [2.41, 3.73, 11.09], [-4.31, 7.42, 11.55], [-0.93, 12.89, 11.5], [-3.12, 9.29, 12.12], [3.4, 5.57, 12.17], [-0.11, 7.61, 12.38], [-0.23, 10.83, 12.47], [1.99, 7.24, 13.87], [-0.52, 12.99, 13.96], [1.94, 4.02, 14.02], [0.06, 3.71, 14.36], [-3.38, 9.33, 14.36], [3.49, 5.62, 14.37], [-6.37, 7.42, 14.37], [-1.83, 7.73, 14.71], [0.63, 1.86, 14.77], [-1.87, 10.95, 14.86], [0.35, 7.12, 16.26], [0.22, 3.9, 16.35], [-3.29, 9.28, 16.56], [3.22, 5.57, 16.62], [1.03, 1.8, 17.19], [-1.99, 11.14, 17.24], [-2.22, 7.42, 17.56], [1.19, 5.51, 17.61], [-1.0, 9.28, 18.18], [-0.92, 12.99, 18.24], [-4.43, 7.61, 18.45], [1.87, 3.4, 18.54], [4.11, 7.23, 19.86], [1.53, 5.55, 20.05], [-2.42, 11.43, 20.17], [2.12, 3.69, 20.41], [-1.27, 9.36, 20.41], [-0.83, 13.02, 20.39], [-4.28, 7.39, 20.43], [-6.17, 7.67, 20.92], [-3.72, 9.27, 20.85], [0.2, 3.4, 20.94], [2.77, 6.99, 22.18], [2.21, 3.83, 22.54], [-1.27, 9.53, 22.61], [-1.02, 12.85, 22.6], [-3.31, 9.19, 23.25], [-0.05, 3.47, 23.26], [-0.03, 7.65, 23.26], [3.35, 5.42, 23.55], [1.09, 1.76, 24.23], [1.7, 6.79, 24.55], [-2.04, 7.66, 24.37], [3.73, 10.34, 6.63], [-0.21, 7.15, 7.79], [-2.59, 5.58, 7.9], [-0.15, 4.0, 7.81], [-2.07, 3.65, 8.1], [0.97, 9.38, 8.24], [1.39, 13.02, 8.24], [4.41, 7.37, 8.43], [2.57, 7.81, 8.07], [-1.39, 1.82, 8.77], [2.39, 11.03, 8.85], [-2.01, 7.16, 10.27], [-1.88, 3.87, 10.31], [1.07, 9.17, 10.37], [1.11, 13.08, 10.43], [-1.06, 1.85, 11.09], [2.41, 11.15, 11.09], [2.11, 7.42, 11.55], [-0.93, 5.47, 11.5], [3.31, 9.29, 12.12], [-3.02, 5.57, 12.17], [-0.11, 0.19, 12.38], [-0.23, 3.4, 12.47], [-4.43, 7.24, 13.87], [-0.52, 5.57, 13.96], [1.94, 11.44, 14.02], [0.06, 11.14, 14.36], [3.05, 9.33, 14.36], [-2.93, 5.62, 14.37], [0.05, 7.42, 14.37], [4.6, 7.73, 14.71], [0.63, 9.28, 14.77], [-1.87, 3.52, 14.86], [-6.07, 7.12, 16.26], [0.22, 11.32, 16.35], [3.14, 9.28, 16.56], [-3.2, 5.57, 16.62], [1.03, 9.23, 17.19], [-1.99, 3.71, 17.24], [4.21, 7.42, 17.56], [1.19, 12.94, 17.61], [-1.0, 1.86, 18.18], [-0.92, 5.57, 18.24], [2.0, 7.61, 18.45], [1.87, 10.83, 18.54], [-2.34, 7.2, 20.05], [1.58, 13.01, 19.98], [-2.3, 3.93, 19.97], [2.25, 11.13, 20.41], [-1.35, 1.84, 20.44], [-0.83, 5.55, 20.44], [2.19, 7.44, 20.42], [0.29, 7.71, 20.95], [2.7, 9.28, 20.76], [0.3, 10.9, 20.84], [-4.07, 7.16, 22.44], [2.48, 11.67, 22.28], [-1.3, 1.71, 22.74], [-0.95, 5.5, 22.74], [3.3, 8.7, 23.94], [0.36, 11.1, 23.1], [0.05, 14.68, 23.43], [-3.01, 5.62, 23.76], [1.33, 9.28, 23.56], [1.19, 12.82, 24.46], [4.61, 6.92, 24.68], [0.2, 9.29, 38.17], [2.41, 10.25, 37.69], [0.52, 10.14, 35.68], [1.43, 12.62, 35.16], [2.31, 9.99, 33.61], [-0.0, 8.75, 33.05], [1.31, 12.32, 31.18], [0.47, 10.08, 30.78], [1.78, 8.7, 28.93], [2.7, 11.14, 28.42], [0.37, 9.71, 26.67], [1.26, 12.23, 26.35], [-3.01, 5.58, 38.17], [-0.8, 6.54, 37.69], [-2.69, 6.43, 35.68], [-1.78, 8.91, 35.16], [-0.91, 6.27, 33.61], [-3.21, 5.04, 33.05], [-1.9, 8.61, 31.18], [-2.72, 6.36, 30.78], [-1.39, 4.94, 28.89], [-0.54, 7.44, 28.39], [-2.83, 6.02, 26.86], [-1.87, 8.4, 26.25], [3.42, 8.05, 38.17], [-0.8, 1.59, 37.69], [3.74, 8.9, 35.68], [-1.78, 3.96, 35.16], [-0.91, 1.33, 33.61], [3.21, 7.51, 33.05], [-1.9, 3.66, 31.18], [3.69, 8.85, 30.8], [5.02, 7.44, 28.95], [-0.48, 2.45, 28.35], [3.54, 8.53, 26.92], [-1.99, 3.55, 26.43], [0.2, 4.34, 38.17], [2.41, 5.3, 37.69], [0.52, 5.19, 35.68], [1.43, 7.67, 35.16], [2.31, 5.04, 33.61], [-0.0, 3.8, 33.05], [1.31, 7.37, 31.18], [0.51, 5.1, 30.77], [1.79, 3.75, 28.87], [2.67, 6.17, 28.45], [0.34, 4.72, 26.61], [1.29, 7.16, 26.42], [-3.01, 10.53, 38.17], [-0.8, 11.49, 37.69], [-2.69, 11.38, 35.68], [4.64, 6.43, 35.16], [-0.91, 11.22, 33.61], [-3.21, 9.98, 33.05], [4.52, 6.13, 31.18], [-2.73, 11.31, 30.76], [-1.38, 9.94, 28.88], [-0.48, 12.35, 28.42], [-2.84, 10.87, 26.0], [4.47, 6.02, 26.53], [0.2, 14.24, 38.17], [-4.01, 7.78, 37.69], [-5.9, 7.66, 35.68], [1.43, 2.72, 35.16], [-4.12, 7.51, 33.61], [-0.0, 13.7, 33.05], [1.31, 2.42, 31.18], [-5.91, 7.6, 30.8], [-4.62, 6.21, 28.93], [-3.69, 8.72, 28.25], [-6.05, 7.28, 26.91], [1.21, 2.26, 26.23]], "relaxed_positions_A": [[-2.69, 10.34, 6.63], [-0.21, 14.58, 7.79], [3.83, 5.58, 7.9], [-0.15, 11.42, 7.81], [-2.07, 11.08, 8.1], [0.97, 1.96, 8.24], [1.39, 5.59, 8.24], [-2.02, 7.37, 8.43], [-3.85, 7.81, 8.07], [-1.39, 9.25, 8.77], [2.39, 3.6, 8.85], [4.41, 7.16, 10.27], [-1.88, 11.3, 10.31], [1.07, 1.75, 10.37], [1.11, 5.65, 10.43], [-1.06, 9.28, 11.09], [2.41, 3.73, 11.09], [-4.31, 7.42, 11.55], [-0.93, 12.89, 11.5], [-3.12, 9.29, 12.12], [3.4, 5.57, 12.17], [-0.11, 7.61, 12.38], [-0.23, 10.83, 12.47], [1.99, 7.24, 13.87], [-0.52, 12.99, 13.96], [1.94, 4.02, 14.02], [0.06, 3.71, 14.36], [-3.38, 9.33, 14.36], [3.49, 5.62, 14.37], [-6.37, 7.42, 14.37], [-1.83, 7.73, 14.71], [0.63, 1.86, 14.77], [-1.87, 10.95, 14.86], [0.35, 7.12, 16.26], [0.22, 3.9, 16.35], [-3.29, 9.28, 16.56], [3.22, 5.57, 16.62], [1.03, 1.8, 17.19], [-1.99, 11.14, 17.24], [-2.22, 7.42, 17.56], [1.19, 5.51, 17.61], [-1.0, 9.28, 18.18], [-0.92, 12.99, 18.24], [-4.43, 7.61, 18.45], [1.87, 3.4, 18.54], [4.11, 7.23, 19.86], [1.52, 5.55, 20.03], [-2.41, 11.43, 20.14], [2.12, 3.7, 20.43], [-1.28, 9.36, 20.41], [-0.83, 13.01, 20.41], [-4.28, 7.39, 20.45], [-6.16, 7.67, 20.89], [-3.72, 9.27, 20.83], [0.2, 3.41, 20.95], [2.72, 6.93, 22.17], [2.24, 3.86, 22.5], [-1.26, 9.5, 22.6], [-1.01, 12.86, 22.6], [-3.31, 9.22, 23.24], [-0.07, 3.47, 23.3], [-0.01, 7.64, 23.26], [3.36, 5.44, 23.61], [1.1, 1.74, 24.26], [1.73, 6.83, 24.59], [-2.06, 7.7, 24.4], [3.73, 10.34, 6.63], [-0.21, 7.15, 7.79], [-2.59, 5.58, 7.9], [-0.15, 4.0, 7.81], [-2.07, 3.65, 8.1], [0.97, 9.38, 8.24], [1.39, 13.02, 8.24], [4.41, 7.37, 8.43], [2.57, 7.81, 8.07], [-1.39, 1.82, 8.77], [2.39, 11.03, 8.85], [-2.01, 7.16, 10.27], [-1.88, 3.87, 10.31], [1.07, 9.17, 10.37], [1.11, 13.08, 10.43], [-1.06, 1.85, 11.09], [2.41, 11.15, 11.09], [2.11, 7.42, 11.55], [-0.93, 5.47, 11.5], [3.31, 9.29, 12.12], [-3.02, 5.57, 12.17], [-0.11, 0.19, 12.38], [-0.23, 3.4, 12.47], [-4.43, 7.24, 13.87], [-0.52, 5.57, 13.96], [1.94, 11.44, 14.02], [0.06, 11.14, 14.36], [3.05, 9.33, 14.36], [-2.93, 5.62, 14.37], [0.05, 7.42, 14.37], [4.6, 7.73, 14.71], [0.63, 9.28, 14.77], [-1.87, 3.52, 14.86], [-6.07, 7.12, 16.26], [0.22, 11.32, 16.35], [3.14, 9.28, 16.56], [-3.2, 5.57, 16.62], [1.03, 9.23, 17.19], [-1.99, 3.71, 17.24], [4.21, 7.42, 17.56], [1.19, 12.94, 17.61], [-1.0, 1.86, 18.18], [-0.92, 5.57, 18.24], [2.0, 7.61, 18.45], [1.87, 10.83, 18.54], [-2.34, 7.2, 20.03], [1.58, 13.0, 19.98], [-2.31, 3.93, 19.96], [2.24, 11.13, 20.42], [-1.35, 1.83, 20.46], [-0.83, 5.54, 20.44], [2.19, 7.44, 20.44], [0.28, 7.71, 20.93], [2.71, 9.27, 20.78], [0.3, 10.89, 20.84], [-4.04, 7.17, 22.43], [2.47, 11.7, 22.26], [-1.28, 1.69, 22.75], [-0.94, 5.52, 22.73], [3.34, 8.79, 24.03], [0.36, 11.08, 23.12], [0.04, 14.69, 23.46], [-2.98, 5.6, 23.79], [1.36, 9.27, 23.48], [1.2, 12.82, 24.47], [4.62, 6.95, 24.67], [0.22, 9.29, 38.23], [2.42, 10.25, 37.76], [0.54, 10.14, 35.74], [1.44, 12.62, 35.22], [2.32, 9.99, 33.67], [0.01, 8.75, 33.11], [1.32, 12.32, 31.24], [0.46, 10.06, 30.85], [1.78, 8.67, 28.99], [2.7, 11.14, 28.46], [0.39, 9.72, 26.73], [1.29, 12.26, 26.37], [-3.0, 5.58, 38.23], [-0.79, 6.54, 37.76], [-2.68, 6.43, 35.74], [-1.77, 8.91, 35.22], [-0.89, 6.28, 33.67], [-3.2, 5.04, 33.11], [-1.89, 8.61, 31.24], [-2.71, 6.33, 30.84], [-1.39, 4.94, 28.94], [-0.52, 7.42, 28.42], [-2.84, 6.02, 26.91], [-1.85, 8.39, 26.26], [3.43, 8.06, 38.23], [-0.79, 1.59, 37.76], [3.75, 8.9, 35.74], [-1.77, 3.96, 35.22], [-0.89, 1.33, 33.67], [3.22, 7.51, 33.11], [-1.89, 3.66, 31.24], [3.7, 8.82, 30.85], [5.04, 7.42, 28.99], [-0.47, 2.45, 28.37], [3.55, 8.53, 26.98], [-1.96, 3.59, 26.47], [0.22, 4.35, 38.23], [2.42, 5.3, 37.76], [0.54, 5.19, 35.74], [1.44, 7.67, 35.22], [2.32, 5.04, 33.67], [0.01, 3.8, 33.11], [1.32, 7.37, 31.24], [0.51, 5.08, 30.83], [1.78, 3.73, 28.92], [2.68, 6.17, 28.49], [0.37, 4.72, 26.65], [1.31, 7.19, 26.44], [-3.0, 10.53, 38.23], [-0.79, 11.49, 37.76], [-2.68, 11.38, 35.74], [4.66, 6.43, 35.22], [-0.89, 11.23, 33.67], [-3.2, 9.99, 33.11], [4.54, 6.13, 31.24], [-2.71, 11.27, 30.8], [-1.34, 9.9, 28.92], [-0.47, 12.36, 28.45], [-2.75, 10.87, 25.88], [4.47, 6.03, 26.56], [0.22, 14.24, 38.23], [-4.0, 7.78, 37.76], [-5.89, 7.67, 35.74], [1.44, 2.72, 35.22], [-4.11, 7.51, 33.67], [0.01, 13.7, 33.11], [1.32, 2.42, 31.24], [-5.91, 7.58, 30.86], [-4.62, 6.2, 28.97], [-3.67, 8.73, 28.26], [-6.05, 7.28, 26.95], [1.25, 2.28, 26.24]], "largest_force_eV_per_A": 0.064}, "notes_on_the_results": {"warnings": ["Y₃TaO₇'s bare levels, and so the dipole, are those of its partly filled plane, and may be far from a real surface's. So may the line-up, where the crystals hardly bond.", "NbAs₂ has few states at its Fermi level, which its faces, strain or doping can therefore move, and it's calculated without spin–orbit coupling.", "The joined cell has rearranged, moving an atom of O in Y₃TaO₇ by 1.4 Å, and another search could end elsewhere.", "Alone, the slab of NbAs₂ has rearranged, moving an atom of Nb by 1.2 Å. Its bare levels are that slab's, and the work is measured against it."]}, "run_times": ["structure search with the learned potential PET-MAD and D3 (204 atoms): 1,072 s on 16 vCPUs (AMD EPYC).", "r²SCAN+rVV10 potentials and edges of a bulk crystal in our DFT code (22 atoms): 15 s on 16 vCPUs (AMD EPYC).", "HSE06 band edges of a bulk crystal in our DFT code (22 atoms): 13 s on 60 vCPUs (AMD EPYC).", "r²SCAN+rVV10 relaxation of a slab in our DFT code, 7 runs (72 to 204 atoms): 74 to 1,117 s each on 16 vCPUs (AMD EPYC).", "r²SCAN+rVV10 single point of a slab in our DFT code, 3 runs (204 atoms): 311 to 618 s each on 60 vCPUs (AMD EPYC, Intel Xeon).", "r²SCAN+rVV10 single point of a slab in our DFT code, 4 runs (72 to 132 atoms): 39 to 217 s each on 16 vCPUs (AMD EPYC, Intel Xeon)."]}